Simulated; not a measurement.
{"series": "Wet etching by HO₂⁻, as an oxidant, with 3 further water molecules: Ge–GeH₃, with GeH₃ or OGeH₃ on the centre", "what_changes": "the number of OGeH₃ groups on the centre", "about": "These values are gathered from the members' own records, and the series may have further members that aren't given here. A pair of members is compared in the methods that have both. The methods disagree on it if two put it in opposite orders, each by more than any stated margin, and it's otherwise too close to tell if one is within that margin. Signs are counted likewise. A percentage is null where the mean size is within the margin. Agreement between methods doesn't show that they're right.", "quantities": [{"quantity": "the free-energy barrier at 25 °C, in kJ/mol, as the largest rise from the separate reactants, their complex or an intermediate", "methods_and_checks": ["Each cluster is a free molecule, whose name gives the bond that breaks after a dash, or as atoms 1 and 2 of its SMILES, and one step's rate isn't a film's etch rate. The functionals' values are def2-TZVPD single points by PySCF 2.15.1, in SMD water unless another continuum is named, on B3LYP-D4's structures, which a learned potential proposed, and with B3LYP-D4's vibrations. Any CCSD(T) is Psi4 1.11's DLPNO, with MP2's correction to the basis limit and ωB97M-V's solvation. The separate reactants are the cluster alone, and the etchant with its waters, each at 1 mol/L but for water, which is pure. Every method's barrier is along the path whose top is the lowest found by ωB97M-V, though it may start from a minimum beside that path, and every method's highest free energy is on that same path, which needn't be the lowest by the other methods. These calculations missed their check against measurements. ωB97M-V's barriers are 13 kJ/mol (17%) off on average for molecules in water, and order 49 of 53 clearly different pairs rightly, but its differences are about as far off as the measured ones are large. Against films' etch rates it's 27 kJ/mol (30%) off for Si, Ge and their compounds, and 44 (54%) too low for metals' oxides. It orders only 24 of 35 clear pairs of films rightly, and wrongly makes nitride faster than silica in dilute HF, and Ge slower than Si in H₂O₂.", "In our oxidations by peroxides, ωB97M-V is on average 14 kJ/mol (about 12% of the barrier) above CCSD(T) at 100 highest saddles whose O–O is over 1.7 Å, by up to 49, but on average level with it at 292 shorter ones. So a barrier with a long O–O is probably too high, and its choice between two mechanisms with unlike O–O lengths is unreliable.", "The products' complex is the lowest oxidised form that was found, which may lie further steps beyond the last saddle."], "members": [{"member": "Ge(GeH₃)₃–GeH₃", "note": "Oxidation in several steps.", "ωB97M-V": 126.0, "PBE0-D3(BJ)": 120.3, "r²SCAN-D4": 91.3, "LC-ωPBE-D3(BJ)": 163.4, "ωB97M-V in C-PCM": 114.5}, {"member": "Ge(OGeH₃)(GeH₃)₂–GeH₃", "note": "Oxidation in several steps.", "ωB97M-V": 93.4, "PBE0-D3(BJ)": 80.8, "r²SCAN-D4": 45.1, "LC-ωPBE-D3(BJ)": 121.5, "ωB97M-V in C-PCM": 83.8}, {"member": "Ge(OGeH₃)₂(GeH₃)–GeH₃", "note": "Oxidation in several steps. Its record lists a doubt.", "ωB97M-V": 87.8, "PBE0-D3(BJ)": 75.5, "r²SCAN-D4": 40.6, "LC-ωPBE-D3(BJ)": 116.0, "ωB97M-V in C-PCM": 71.4}, {"member": "Ge(OGeH₃)₃–GeH₃", "note": "Oxidation in several steps.", "ωB97M-V": 89.8, "PBE0-D3(BJ)": 76.3, "r²SCAN-D4": 35.0, "LC-ωPBE-D3(BJ)": 121.9, "ωB97M-V in C-PCM": 78.3}], "agreement": {"margin": 4.0, "all methods": {"on_each_member's_sign": {"agree": 4, "disagree": 0}, "on_each_pair's_order": {"agree": 4, "disagree": 1, "too_close_to_tell": 1}}, "PBE0-D3(BJ) against ωB97M-V": {"on_each_member's_sign": {"agree": 4, "disagree": 0}, "on_each_pair's_order": {"agree": 4, "disagree": 0, "too_close_to_tell": 2}, "mean_difference": -11.0, "mean_absolute_difference_as_percent_of_the_mean_size": 11.1, "mean_absolute_difference_in_changes_between_members_as_percent_of_their_mean_size": 20.1}, "r²SCAN-D4 against ωB97M-V": {"on_each_member's_sign": {"agree": 4, "disagree": 0}, "on_each_pair's_order": {"agree": 4, "disagree": 0, "too_close_to_tell": 2}, "mean_difference": -46.2, "mean_absolute_difference_as_percent_of_the_mean_size": 46.6, "mean_absolute_difference_in_changes_between_members_as_percent_of_their_mean_size": 51.9}, "LC-ωPBE-D3(BJ) against ωB97M-V": {"on_each_member's_sign": {"agree": 4, "disagree": 0}, "on_each_pair's_order": {"agree": 4, "disagree": 0, "too_close_to_tell": 2}, "mean_difference": 31.5, "mean_absolute_difference_as_percent_of_the_mean_size": 31.7, "mean_absolute_difference_in_changes_between_members_as_percent_of_their_mean_size": 26.9}, "ωB97M-V in C-PCM against ωB97M-V": {"on_each_member's_sign": {"agree": 4, "disagree": 0}, "on_each_pair's_order": {"agree": 4, "disagree": 0, "too_close_to_tell": 2}, "mean_difference": -12.2, "mean_absolute_difference_as_percent_of_the_mean_size": 12.3, "mean_absolute_difference_in_changes_between_members_as_percent_of_their_mean_size": 17.3}}}, {"quantity": "the path's highest free energy above the separate reactants at 25 °C, in kJ/mol", "methods_and_checks": ["Each cluster is a free molecule, whose name gives the bond that breaks after a dash, or as atoms 1 and 2 of its SMILES, and one step's rate isn't a film's etch rate. The functionals' values are def2-TZVPD single points by PySCF 2.15.1, in SMD water unless another continuum is named, on B3LYP-D4's structures, which a learned potential proposed, and with B3LYP-D4's vibrations. Any CCSD(T) is Psi4 1.11's DLPNO, with MP2's correction to the basis limit and ωB97M-V's solvation. The separate reactants are the cluster alone, and the etchant with its waters, each at 1 mol/L but for water, which is pure. Every method's barrier is along the path whose top is the lowest found by ωB97M-V, though it may start from a minimum beside that path, and every method's highest free energy is on that same path, which needn't be the lowest by the other methods. These calculations missed their check against measurements. ωB97M-V's barriers are 13 kJ/mol (17%) off on average for molecules in water, and order 49 of 53 clearly different pairs rightly, but its differences are about as far off as the measured ones are large. Against films' etch rates it's 27 kJ/mol (30%) off for Si, Ge and their compounds, and 44 (54%) too low for metals' oxides. It orders only 24 of 35 clear pairs of films rightly, and wrongly makes nitride faster than silica in dilute HF, and Ge slower than Si in H₂O₂.", "In our oxidations by peroxides, ωB97M-V is on average 14 kJ/mol (about 12% of the barrier) above CCSD(T) at 100 highest saddles whose O–O is over 1.7 Å, by up to 49, but on average level with it at 292 shorter ones. So a barrier with a long O–O is probably too high, and its choice between two mechanisms with unlike O–O lengths is unreliable.", "The products' complex is the lowest oxidised form that was found, which may lie further steps beyond the last saddle."], "members": [{"member": "Ge(GeH₃)₃–GeH₃", "ωB97M-V": 126.0, "PBE0-D3(BJ)": 120.3, "r²SCAN-D4": 91.3, "LC-ωPBE-D3(BJ)": 163.4, "ωB97M-V in C-PCM": 114.5}, {"member": "Ge(OGeH₃)(GeH₃)₂–GeH₃", "ωB97M-V": 93.4, "PBE0-D3(BJ)": 80.8, "r²SCAN-D4": 45.1, "LC-ωPBE-D3(BJ)": 121.5, "ωB97M-V in C-PCM": 83.8}, {"member": "Ge(OGeH₃)₂(GeH₃)–GeH₃", "ωB97M-V": 87.8, "PBE0-D3(BJ)": 75.5, "r²SCAN-D4": 40.6, "LC-ωPBE-D3(BJ)": 116.0, "ωB97M-V in C-PCM": 71.4}, {"member": "Ge(OGeH₃)₃–GeH₃", "ωB97M-V": 89.8, "PBE0-D3(BJ)": 76.3, "r²SCAN-D4": 35.0, "LC-ωPBE-D3(BJ)": 121.9, "ωB97M-V in C-PCM": 78.3}], "agreement": {"margin": 4.0, "all methods": {"on_each_member's_sign": {"agree": 4, "disagree": 0}, "on_each_pair's_order": {"agree": 4, "disagree": 1, "too_close_to_tell": 1}}, "PBE0-D3(BJ) against ωB97M-V": {"on_each_member's_sign": {"agree": 4, "disagree": 0}, "on_each_pair's_order": {"agree": 4, "disagree": 0, "too_close_to_tell": 2}, "mean_difference": -11.0, "mean_absolute_difference_as_percent_of_the_mean_size": 11.1, "mean_absolute_difference_in_changes_between_members_as_percent_of_their_mean_size": 20.1}, "r²SCAN-D4 against ωB97M-V": {"on_each_member's_sign": {"agree": 4, "disagree": 0}, "on_each_pair's_order": {"agree": 4, "disagree": 0, "too_close_to_tell": 2}, "mean_difference": -46.2, "mean_absolute_difference_as_percent_of_the_mean_size": 46.6, "mean_absolute_difference_in_changes_between_members_as_percent_of_their_mean_size": 51.9}, "LC-ωPBE-D3(BJ) against ωB97M-V": {"on_each_member's_sign": {"agree": 4, "disagree": 0}, "on_each_pair's_order": {"agree": 4, "disagree": 0, "too_close_to_tell": 2}, "mean_difference": 31.5, "mean_absolute_difference_as_percent_of_the_mean_size": 31.7, "mean_absolute_difference_in_changes_between_members_as_percent_of_their_mean_size": 26.9}, "ωB97M-V in C-PCM against ωB97M-V": {"on_each_member's_sign": {"agree": 4, "disagree": 0}, "on_each_pair's_order": {"agree": 4, "disagree": 0, "too_close_to_tell": 2}, "mean_difference": -12.2, "mean_absolute_difference_as_percent_of_the_mean_size": 12.3, "mean_absolute_difference_in_changes_between_members_as_percent_of_their_mean_size": 17.3}}}]}